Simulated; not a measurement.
{"formula": "Na2Au3Si2", "space_group": "C2/m", "property": "plasma frequency and Fermi velocity", "method": {"name": "r²SCAN", "program": "The DFT code and BoltzTraP2 26.3.1", "known_error": "In our tests on 28 metals, its plasma frequencies missed the measured ones by 13% in the median and were mostly too high, most of all in the magnets Fe and FeSn, at 1.7 and 2.6 times the measured."}, "notes": ["BoltzTraP2 interpolated the bands from 400 irreducible k-points. The sums over the Fermi surface are at 300 K, without spin–orbit coupling. The plasma frequency is Drude's, unscreened. All electrons are taken to have one mean free path λ, which isn't calculated. Correlations that make electrons heavier are left out."], "values": {"plasma_frequency_eV": 4.29, "rms_fermi_velocity_1e5_m_per_s": 8.64, "resistivity_times_mean_free_path_1e-16_ohm_m2": 25.0, "lowest_plasma_frequency_eV": 2.84, "highest_plasma_frequency_eV": 5.03, "resistivity_times_mean_free_path_along_best_axis_1e-16_ohm_m2": 18.6, "resistivity_times_mean_free_path_along_worst_axis_1e-16_ohm_m2": 45.5}, "structure": {"cell": {"a": 10.827, "b": 4.367, "c": 6.286, "beta": 114.13}, "sites": [["Na", "4i", 0.371, 0, 0.67], ["Au", "2a", 0, 0, 0], ["Au", "4i", 0.3062, 0, 0.1625], ["Si", "4i", 0.0882, 0, 0.6961]], "relaxed_in": "r²SCAN", "starting_structure": "a guess, made by putting other elements into another crystal's structure, and relaxing or resizing it with learned potentials"}, "ground_state": {"method": "r²SCAN", "program": "dft", "energy_above_hull_meV_per_atom": 2, "magnetic_order": "none"}, "notes_on_the_results": {"notes": ["The plasma frequency is 5.03 eV along b, 4.67 at 14° from the normal to the ab plane and 2.84 at 14° from a, with a root mean square of 4.29. On their own k-mesh, these sums have 0.18 states per eV and atom at the Fermi level.", "The resistivity times λ is 18.6 × 10⁻¹⁶ Ω m² along b, 22.5 at 6° from the normal to the ab plane and 45.5 at 6° from a, with a harmonic mean of 25.0."]}, "run_times": {"this_property": ["r²SCAN single point with band energies, 3 runs (7 atoms, 360 k-points): from 6 s (bands at 320 k-points) to 31 s (bands at 400 k-points) on 16 vCPUs, summing to 45 s.", "BoltzTraP2, band interpolation and Boltzmann transport, 2 runs (7 atoms, 4 bands): 8 s (164 irreducible k-points) and 8 s (400 irreducible k-points) on 4 vCPUs (AMD EPYC).", "Together these used 13 vCPU-minutes."]}}